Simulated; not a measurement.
{"formula": "Ra2SrCl6", "space_group": "Immm", "property": "effective masses", "method": {"name": "r²SCAN+rVV10 without spin–orbit coupling or phonons, as the bare bands' conductivity masses, averaged over each edge's carriers at 300 K", "program": "The DFT code and BoltzTraP2 26.3.1", "known_error": "In our tests against HSE06 with spin–orbit coupling, r²SCAN's mean masses were 8% off for the electrons of 12 semiconductors and 13% off for the holes of nine, which were mostly too light."}, "notes": ["A carrier's mass is the harmonic mean over directions.", "The distance to the next band is the least at one k-point, among the states within 0.1 eV of the edge.", "Coordinates of k are in the reciprocal axes of the conventional cell.", "The remaining notes are on the crystal's structure and ground state.", "Nearly all the compounds of Ra from which the hull is built are copies of like elements' compounds, so a missing competing phase is likelier than usual.", "The gap of a halide in r²SCAN+rVV10 is typically 25 to 35% too narrow, by our tests."], "values": {"electron_mass_mₑ": 0.39, "electron_masses_by_direction_mₑ": {"along b": 0.38, "along c": 0.39, "along a": 0.4}, "electron_density_of_states_mass_mₑ": 0.39, "effective_density_of_conduction_states_at_300_K_per_cm3": 6e+18, "conduction_bottom_at": "Γ", "distance_to_the_next_conduction_band_eV": 0.59, "hole_mass_mₑ": 2.3, "hole_masses_by_direction_mₑ": {"along b": 1.4, "along a": 3.1, "along c": 3.5}, "hole_density_of_states_mass_mₑ": 5.3, "effective_density_of_valence_states_at_300_K_per_cm3": 3.1e+20, "valence_top_at": "zone-boundary point k = (0, 0, 1)", "distance_to_the_next_valence_band_eV": 0.0}, "structure": {"cell": {"a": 5.165, "b": 7.337, "c": 15.433}, "sites": [["Ra", "4i", 0, 0, 0.3354], ["Sr", "2a", 0, 0, 0], ["Cl", "4h", 0, 0.2681, 0.5], ["Cl", "8l", 0, 0.2406, 0.1597]], "relaxed_in": "r²SCAN+rVV10", "starting_structure": "a guess, made by putting other elements into another crystal's structure, with its cell estimated from like compounds, by learned potentials and a fit to DFT's volumes"}, "ground_state": {"method": "r²SCAN+rVV10", "program": "dft", "energy_above_hull_meV_per_atom": 28, "magnetic_order": "none"}, "notes_on_the_results": {"notes": ["The remaining notes are on the crystal's structure and ground state.", "The crystal lies 28 meV per atom above another structure of this formula, one built by analogy in space group P-62m."]}, "run_times": {"this_property": ["r²SCAN+rVV10 single point with band energies, 2 runs (9 atoms, 45 k-points): 32 s (bands at 40 k-points) and 54 s (bands at 25 k-points) on 4 vCPUs (Intel Xeon).", "r²SCAN+rVV10 single point with band energies, 4 runs (9 atoms, 45 k-points): from 13 s (bands at 253 k-points) to 37 s (bands at 320 k-points) on 16 vCPUs, summing to 94 s.", "BoltzTraP2, band interpolation and Boltzmann transport (9 atoms, 8 bands, 527 irreducible k-points): 23 s on 4 vCPUs (AMD EPYC).", "Together these used 32 vCPU-minutes."]}}